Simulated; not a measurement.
{"property": "segregation of a dopant, solute or vacancy to a planar fault", "host": "ZrN", "host_structure": "rock-salt", "fault": "coherent twin boundary through the cations on (1 1 1)", "guest": "Ti on a site of Zr", "series": ["Guests on sites of Zr at the coherent twin boundary through the cations on (1 1 1) in rock-salt ZrN"], "definition": "A segregation energy is that of the cell with the guest at a site, less that with it at the reference, 8.0 Å from the fault's middle. A negative one means that the fault binds the guest. The crystal is mirrored across the boundary.", "method": "r²SCAN, with plane waves and PAW, in a fixed periodic cell of 252 sites, in which the faults lie 19 Å apart and the guest 9.7 Å from its images. The learned potential PET-MAD, which knows no charge, relaxed 12 starts, with the guest or its neighbours pushed off each site. r²SCAN relaxed every atom, from each ideal site, keeping each start's symmetry. The plane waves faded out smoothly about a cutoff of 510 eV, with Gaussian smearing of 0.2 eV, and energies are taken to zero width. It was relaxed on 3×3×1 k-points, and its energy is on 8×8×2. The DFT code's search for lower electronic states ran on each final structure, on the coarser mesh, and included magnetic ones. PBEsol and RPBE repeated the main sites as single points on r²SCAN's structures, at 480 and 480 eV. The structures were scaled by 0.993 for PBEsol and 1.007 for RPBE, which brings the pure host to that functional's own volume. There is no spin–orbit coupling, and no vibration or temperature. Neighbours are listed out to 2.80 Å, or to 1.22 times the nearest one's distance if that is more. The guest was also pushed 0.3 Å and relaxed again, at the twin's own site along the normal and both ways in the plane, and at the farthest site along the normal.", "known_errors": "These segregation energies haven't been checked against measurements. Wider or longer cells, or denser k-meshes, moved the energies of ten substitutional solutes in nonmagnetic elemental metals by 0.005 eV (5%) on average, and at most by 0.02. Larger cells weren't tried in compounds. A search with three times the starts and no symmetry changed one of 13 cases drawn at random, none of them an interstitial, by over 0.01 eV. That was Ni in TiN, by 0.06, which can leave its site in several directions. A metal's expansion is an estimate, corrected by the finer mesh's stress and a guessed stiffness, and can differ by 0.05 Å from its relaxed structure's.", "segregation_energy_on_the_site_nearest_the_fault's_middle_eV": {"r2SCAN": 0.317, "PBEsol": 0.251, "RPBE": 0.243}, "agreement": "The methods agree on the sign. They span 0.074, or 27% of their mean size.", "lowest_site_near_the_fault": {"height_ang": -2.68, "segregation_energy_eV": {"r2SCAN": 0.05, "PBEsol": 0.038, "RPBE": 0.044}}, "sites": [{"height_ang": 0.0, "segregation_energy_eV": {"r2SCAN": 0.317, "PBEsol": 0.251, "RPBE": 0.243}, "r2SCAN": {"without_the_guest": {"neighbours_ang": "6 N at 2.339", "bader_charge_e": 1.74}, "neighbours_ang": "6 N at 2.307", "move_off_the_site_ang": 0.0, "bader_charge_e": 1.5, "segregation_on_the_coarser_mesh_eV": 0.311}}, {"height_ang": -2.68, "segregation_energy_eV": {"r2SCAN": 0.05, "PBEsol": 0.038, "RPBE": 0.044}, "r2SCAN": {"without_the_guest": {"neighbours_ang": "3 N at 2.266, 3 N at 2.285", "bader_charge_e": 2.06}, "neighbours_ang": "3 N at 2.210, 3 N at 2.245", "move_off_the_site_ang": 0.06, "bader_charge_e": 1.78, "segregation_on_the_coarser_mesh_eV": 0.044}}, {"height_ang": -5.34, "segregation_energy_eV": {"r2SCAN": -0.008}, "r2SCAN": {"without_the_guest": {"neighbours_ang": "3 N at 2.289, 3 N at 2.311", "bader_charge_e": 1.95}, "neighbours_ang": "3 N at 2.239, 3 N at 2.264", "move_off_the_site_ang": 0.0, "bader_charge_e": 1.71, "segregation_on_the_coarser_mesh_eV": -0.008}}, {"height_ang": -7.97, "role": "the reference", "stands_at_eV": 0.0, "r2SCAN": {"without_the_guest": {"neighbours_ang": "3 N at 2.286, 3 N at 2.297", "bader_charge_e": 1.98}, "neighbours_ang": "3 N at 2.232, 3 N at 2.251", "move_off_the_site_ang": 0.01, "bader_charge_e": 1.73}}], "change_in_the_fault's_energy_for_each_percent_of_those_sites_mJ_per_m2": {"about": "It's an estimate for dilute guests spread at random, with no segregation. One part sums the energies on the 3 atomic planes of Zr nearest the fault, and is uncertain by about 0.4, from the reference alone. The other is from the fault's own stress, as each per cent changes the lattice by −0.062%, taken as alike along all axes.", "r2SCAN": 4.0, "its_parts": {"from_the_sites": 7.3, "from_the_lattice": -3.3}}, "relaxation_volume_at_the_reference_from_the_cell's_pressure_r2SCAN_ang3": -4.5, "clean_fault_r2SCAN": {"energy_mJ_per_m2": 43.8, "expansion_along_the_normal_ang": 0.08, "volume_for_each_site_ang3": 12.1}, "perfect_crystal_r2SCAN": {"space_group": "Fm-3m (225)", "unstrained_cell_to_which_the_indices_refer": {"a_ang": 4.586, "b_ang": 4.586, "c_ang": 4.586, "alpha": 90.0, "beta": 90.0, "gamma": 90.0}, "bulk_modulus_at_fixed_shape_and_sites_GPa": 262}, "structures_r2SCAN": {"about": "The atoms are those nearest the guest, in Å from it, with z along the fault's normal.", "cell_ang": [[9.729, 0.0, 0.0], [-4.864, 8.425, 0.0], [0.0, 0.0, 37.212]], "at_a_height_of_0.0_ang": ["Ti 0.000 0.000 0.000", "N -1.601 -0.924 -1.379", "N -1.601 -0.924 1.379", "N 0.000 1.849 -1.379", "N 0.000 1.849 1.379", "N 1.601 -0.924 -1.379", "N 1.601 -0.924 1.379", "Zr 1.609 2.795 0.000", "Zr -1.616 -2.790 0.000", "Zr 3.224 -0.004 0.000", "Zr 1.616 -2.790 0.000", "Zr -3.224 -0.004 0.000", "Zr -1.609 2.795 0.000", "Zr 1.611 0.930 -2.656", "Zr 1.611 0.930 2.656", "Zr 0.000 -1.860 -2.656", "Zr 0.000 -1.860 2.656", "Zr -1.611 0.930 -2.656", "Zr -1.611 0.930 2.656", "N 0.000 0.000 -3.975", "N 0.000 0.000 3.975", "N 3.238 1.869 -1.394", "N 3.238 1.869 1.394", "N 0.000 -3.738 -1.394", "N 0.000 -3.738 1.394", "N -3.238 1.869 -1.394", "N -3.238 1.869 1.394"], "at_the_reference": ["Ti 0.000 0.000 0.000", "N 1.586 0.916 1.277", "N 0.000 -1.831 1.277", "N -1.586 0.916 1.277", "N -1.588 -0.917 -1.305", "N 0.000 1.834 -1.305", "N 1.588 -0.917 -1.305", "Zr -1.610 -0.929 2.600", "Zr 0.000 1.859 2.600", "Zr 1.610 -0.929 2.600", "Zr 1.609 2.787 -0.005", "Zr -1.609 -2.787 -0.005", "Zr 3.218 0.000 -0.005", "Zr 1.609 -2.787 -0.005", "Zr -3.218 0.000 -0.005", "Zr -1.609 2.787 -0.005", "Zr 1.609 0.929 -2.636", "Zr 0.000 -1.858 -2.636", "Zr -1.609 0.929 -2.636", "N 0.000 0.000 -3.962", "N 3.242 -1.872 1.302", "N 0.000 3.743 1.302", "N -3.242 -1.872 1.302", "N 0.000 0.000 3.966", "N 3.242 1.872 -1.329", "N 0.000 -3.743 -1.329", "N -3.242 1.872 -1.329"]}, "run_times": ["r²SCAN relaxation of the perfect crystal, in the DFT code (2 atoms): 22 s on 8 vCPUs (AMD EPYC).", "a search of a boundary's structures on the learned potential PET-MAD (28 atoms): 44 s on 16 vCPUs (Intel Xeon).", "r²SCAN relaxation of a fault, with single points of it and of the perfect crystal, in the DFT code (28 atoms): 509 s on 16 vCPUs (AMD EPYC).", "a search of a guest's sites and forms on the learned potential PET-MAD (252 atoms): 56 s on 16 vCPUs (Intel Xeon).", "r²SCAN runs of the wide cell without a guest, in the DFT code, 2 runs (252 atoms): 471 to 936 s each on 16 vCPUs (AMD EPYC, Intel Xeon).", "r²SCAN relaxation and single point of a guest at one site, in the DFT code, 8 runs (252 atoms): 1,240 to 3,854 s each on 32 vCPUs (AMD EPYC, Intel Xeon).", "PBEsol search for the perfect crystal's volume, in the DFT code (2 atoms): 23 s on 8 vCPUs (Intel Xeon).", "PBEsol single points on r²SCAN's structures, in the DFT code, 2 runs (252 atoms): 46 to 48 s each on one H100.", "PBEsol single points on r²SCAN's structures, in the DFT code (252 atoms): 1,347 s on 16 vCPUs (Intel Xeon).", "RPBE search for the perfect crystal's volume, in the DFT code (2 atoms): 23 s on 8 vCPUs (Intel Xeon).", "RPBE single points on r²SCAN's structures, in the DFT code, 3 runs (252 atoms): 802 to 2,449 s each on 16 vCPUs (AMD EPYC, Intel Xeon)."]}